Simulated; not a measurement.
{"material": "P-62m TaN(11-20) on Fm-3m NiO(100)", "family": "metals on semiconductors and insulators", "design": {"substrate": "NiO", "film": "TaN", "fit": 1}, "method": "One abrupt interface between two stoichiometric slabs in vacuum, at 0 K, with the film strained to the substrate. Indices are on the axes of each space group's standard setting. Each crystal was relaxed beforehand in r²SCAN+rVV10 in VASP. The learned potential PET-MAD ranked its faces and endings, and with D3 chose the arrangement, and but for magnetic metals and some other magnets set the film's thinning and inner displacements and each slab's far face, which DFT holds as they are. r²SCAN+rVV10 in our DFT code (PAW, 480 eV, dipole correction) relaxed up to 6 Å on each side of the interface, and the same atoms of each slab alone, for up to three pairs of endings. The values are those of the pair with the highest work of separation less the cost of its two cuts, which is the potential's less what the bare slabs gain in DFT. That pair's bare film is then compared, by its shape, with a table, made once beforehand, of the substrates that this library's calculations relaxed for the same cut of its face. Here the most like of them lies clearly above the lowest in a cell that tiles this one, of those with no more paired anions. So the film is also started from that lowest slab, strained to fit, and relaxed and run in the same way as the search's. It ends 0.45 J/m² lower, so the work of separation, the film's bare levels and the dipole are that film's. Band edges are those of the unstrained bulk crystals in HSE06, plus any spin–orbit shift, lined up by the atoms' potentials in each slab's middle, and followed to the interface along any field there.", "check_against_measurements": {"summary": "The barriers were compared with published measurements on 249 pairs, whatever face was measured and with a pair's two barriers related by its measured gap, and were 0.45 eV off for electrons and 0.53 for holes (root mean square), with the largest misses on wide gaps. Their differences between two substrates under one metal beat predicting none, though for electrons only narrowly without the gaps of over 5 eV, but those between two metals on one substrate didn't: they were 0.44 eV off against 0.38, though 70% of those measured at 0.2 eV or more had the right sign. The works were compared with those of 62 pairs, mostly from liquid drops on ceramics or glass and then raised by 28% (the median by which the solid metals' calculated surface energies exceed their liquids' measured surface tensions), and were 0.76 J/m² too high on average, most of all on nitrides, SiC and diamond, and their differences were worse than predicting none (1.04 against 0.54 J/m²). The dipole is unchecked. Where two metals' barriers were calculated to differ by 0.65 eV or more, the measured difference was typically a third of that, so a ranking of metals is the calculation's, and may not hold in real contacts. The 25 electron barriers that were calculated at 0.6 eV or less, with 1.5 eV or more for holes, were 0.5 eV too low on average. About a fifth of the library was added after this comparison: most of its magnets, ordered alloys and semimetals, every crystal of over 24 atoms, and those with Pr, Nd or a noble gas. Eleven electron barriers with those metals, seven of them Cr's, were then 0.77 eV off, or 0.43 without Cr on BN, which was 2.2 eV too low. Three more were stopped unfinished.", "properties": {"electron barrier": {"bar": "missed, with an error in a change of substrate of 0.63 eV, against a bar of 0.40 and 1.31 for predicting no change", "least_change_taken_as_resolved": "0.65 eV"}, "hole barrier": {"bar": "missed, with an error in a change of substrate of 0.80 eV, against a bar of 0.40 and 1.71 for predicting no change", "least_change_taken_as_resolved": "0.8 eV"}}, "failed": {"a barrier's change between two metals on one substrate": "an error of 0.44 eV, against a bar of 0.40 and 0.38 for predicting no change", "work of separation": "an error in a change of 1.04 J/m², against a bar of 0.45 and 0.54 for predicting no change"}}, "known_limit": "Against measurements of liquid metals on crystals with a gap, this method's works of separation did worse than predicting no change. They are those of ideal, clean faces, and can be many times the measured ones, above all on diamond, SiC and nitrides. Our DFT code often warns that a k-mesh, which is shifted off Γ, lacks the crystal's symmetry. For 107 bulk crystals with that warning, the HSE06 gaps were within 0.1 eV of VASP's. Its effect on the slabs is untested.", "warnings": ["HSE06 can miss a magnet's gap by over 1 eV. It makes those of iron(III)'s and chromium(III)'s oxides too wide, and those of manganese(II)'s compounds too narrow.", "Nothing tests how far the two crystals would react in time, or whether this interface could be grown. Other faces, endings or oxygen contents can give very different values."], "caution": "Some of these results are doubtful; see the notes after them.", "substrate": {"formula": "NiO", "space_group": "Fm-3m", "lattice_lengths_A": [4.149, 4.149, 4.149], "face": "(100)", "cells_in_the_ending": 1, "outer_planes_before_relaxing": "Ni₂O₂, Ni₂O₂ at 2.1 Å", "on_the_relaxed_bare_face": "each element's outermost atom lies at a depth of 0.0 Å for O and 0.0 Å for Ni", "space_group_note": "The group is that without the spins. The cell was relaxed in a magnetic order of lower symmetry.", "hse06_gap_eV": 4.62, "r2scan_rvv10_gap_without_spin_orbit_coupling_eV": 2.4, "spin_orbit_coupling_included": false, "bare_ionisation_energy_eV": 6.06, "bare_electron_affinity_eV": 1.44}, "film": {"formula": "TaN", "space_group": "P-62m", "lattice_lengths_A": [5.193, 5.193, 2.905], "face": "(11-20)", "cells_in_the_ending": 1, "outer_planes_before_relaxing": "N₂, N at 0.5 Å, Ta₃ at 1.0 Å, N₂ at 2.6 Å", "on_the_relaxed_bare_face": "each element's outermost atom lies at a depth of 0.0 Å for N and 0.6 Å for Ta", "note": "The lattice lengths are the unstrained crystal's, and the bare levels the strained film's.", "bare_work_function_eV": 5.09}, "fit": "2 cells of TaN(11-20) on 3 of NiO(100), with [0001] along [01-1], in 51.6 Å² and 168 atoms; the film is strained by +0.9% and −2.1% in the plane and +0.8% along its normal", "values": {"electron_barrier_eV": 3.27, "hole_barrier_eV": 1.35, "work_of_separation_J_per_m2": null, "shortest_distance_across_A": 1.95, "interface_dipole_eV": 0.38}, "standard_errors": {}, "definitions": {"electron_barrier_eV": "The substrate's conduction edge less the Fermi level.", "hole_barrier_eV": "The Fermi level less the substrate's valence edge.", "work_of_separation_J_per_m2": "The energy to part the interface into two relaxed slabs, with the film still strained.", "shortest_distance_across_A": "The shortest distance between an atom of the substrate and one of the film.", "interface_dipole_eV": "How far joining raises the film's levels against the substrate's, from where a common vacuum level puts them."}, "search": ["NiO ends, before relaxing and in one cell of its face, in Ni₂O₂, Ni₂O₂ at 2.1 Å", "TaN ends, before relaxing and in one cell of its face, in N₂, N at 0.5 Å, Ta₃ at 1.0 Å, N₂ at 2.6 Å", "the potential has no spin, and was given Mg in place of Ni"], "other_endings": [], "bonding": "shortest distance across 1.95 Å (N–Ni, the film's atom first); contacts within 1.17 times their covalent radii and 0.7 Å of both atoms' shortest: N–Ni 11.6 per nm² at 1.95–2.10 Å, Ta–O 7.7 per nm² at 2.63 Å", "magnetism": ["bulk NiO is antiferromagnetic, with 1.6 µB on Ni, which came lowest from 3 collinear starts in VASP's r²SCAN before it was relaxed, by 170 meV for each magnetic atom; longer and non-collinear orders weren't tried, and the real crystal's may differ", "in our DFT code's spheres, which differ from VASP's, its magnetic atoms nearest the interface have 1.5 µB on Ni, against 1.6 µB on Ni at the bare face; inside the slab they have 1.6 µB on Ni", "NiO's cells are counted as magnetic ones, and its slab's moments needn't cancel", "with spins started as in the bulk, the joined cell has 0.0 µB, and its parts 0.0"], "moments_of_the_structures_atoms_bohr_magnetons": [1.56, 0.06, -1.56, -0.06, 1.58, -0.03, -1.58, 0.03, 1.56, -0.0, -1.57, 0.0, 1.57, -0.0, -1.57, 0.0, 1.57, 0.0, -1.57, -0.0, 1.57, -0.0, -1.57, 0.0, 1.57, 0.0, -1.57, -0.0, 1.57, -0.01, -1.57, 0.01, 1.5, -0.03, -1.5, 0.03, 1.56, 0.06, -1.56, -0.06, 1.58, -0.03, -1.58, 0.03, 1.56, -0.0, -1.57, 0.0, 1.57, -0.0, -1.57, 0.0, 1.57, 0.0, -1.57, -0.0, 1.57, -0.0, -1.57, 0.0, 1.57, 0.0, -1.57, -0.0, 1.57, -0.01, -1.57, 0.01, 1.53, -0.03, -1.53, 0.03, 1.56, 0.06, -1.56, -0.06, 1.58, -0.03, -1.58, 0.03, 1.56, -0.0, -1.56, 0.0, 1.57, -0.0, -1.57, 0.0, 1.57, -0.0, -1.57, -0.0, 1.57, -0.0, -1.57, 0.0, 1.57, -0.01, -1.57, 0.01, 1.53, -0.01, -1.53, 0.01, 1.5, -0.04, -1.5, 0.03, 0.0, -0.0, -0.0, -0.0, -0.0, -0.0, -0.0, -0.0, -0.0, 0.0, 0.0, 0.0, -0.0, -0.0, -0.0, 0.0, 0.0, 0.0, -0.0, 0.0, 0.0, -0.0, 0.01, 0.01, 0.0, -0.0, -0.0, 0.02, 0.02, 0.02, -0.0, 0.0, 0.0, 0.0, 0.0, 0.0, 0.0, 0.0, 0.0, -0.0, -0.0, -0.0, 0.0, 0.0, 0.0, -0.0, -0.0, -0.0, 0.0, -0.0, -0.0, 0.0, -0.01, -0.01, -0.0, 0.0, 0.0, -0.02, -0.02, -0.02], "structure": {"cell_A": [[0.0, 5.862, 0.0], [-8.809, 0.0, 0.0], [0.0, 0.0, 44.8]], "symbols": "Ni O Ni O Ni O Ni O Ni O Ni O Ni O Ni O Ni O Ni O Ni O Ni O Ni O Ni O Ni O Ni O Ni O Ni O Ni O Ni O Ni O Ni O Ni O Ni O Ni O Ni O Ni O Ni O Ni O Ni O Ni O Ni O Ni O Ni O Ni O Ni O Ni O Ni O Ni O Ni O Ni O Ni O Ni O Ni O Ni O Ni O Ni O Ni O Ni O Ni O Ni O Ni O Ni O Ni O Ta Ta Ta N N N Ta Ta Ta N N N Ta Ta Ta N N N Ta Ta Ta N N N Ta Ta Ta N N N Ta Ta Ta N N N Ta Ta Ta N N N Ta Ta Ta N N N Ta Ta Ta N N N Ta Ta Ta N N N", "substrate_atoms": 108, "positions_from_the_learned_potential_A": [[-5.88, 5.84, 7.18], [-4.41, 1.44, 7.17], [-5.88, 2.91, 7.19], [-4.41, 4.37, 7.17], [-4.41, 1.44, 9.28], [-5.88, 2.91, 9.3], [-4.41, 4.37, 9.28], [-5.87, 5.84, 9.3], [-5.87, 2.91, 11.39], [-4.41, 4.37, 11.4], [-5.87, 5.84, 11.39], [-4.41, 1.44, 11.4], [-4.4, 4.37, 13.5], [-5.87, 5.84, 13.5], [-4.4, 1.44, 13.5], [-5.87, 2.91, 13.5], [-5.87, 5.84, 15.57], [-4.4, 1.45, 15.57], [-5.87, 2.91, 15.57], [-4.4, 4.38, 15.57], [-4.4, 1.45, 17.64], [-5.87, 2.92, 17.64], [-4.4, 4.38, 17.64], [-5.87, 5.85, 17.64], [-5.87, 2.92, 19.78], [-4.4, 4.38, 19.71], [-5.87, 5.85, 19.78], [-4.4, 1.45, 19.71], [-4.39, 4.38, 21.89], [-5.86, 5.85, 21.82], [-4.39, 1.45, 21.89], [-5.86, 2.92, 21.82], [-5.87, 5.85, 23.99], [-4.38, 1.45, 23.94], [-5.87, 2.92, 23.99], [-4.38, 4.38, 23.94], [-2.94, 5.84, 7.18], [-1.47, 1.44, 7.17], [-2.94, 2.91, 7.19], [-1.47, 4.37, 7.17], [-1.47, 1.44, 9.28], [-2.94, 2.91, 9.3], [-1.47, 4.37, 9.28], [-2.94, 5.84, 9.3], [-2.94, 2.91, 11.39], [-1.47, 4.37, 11.4], [-2.94, 5.84, 11.39], [-1.47, 1.44, 11.4], [-1.47, 4.37, 13.5], [-2.94, 5.84, 13.5], [-1.47, 1.44, 13.5], [-2.94, 2.91, 13.5], [-2.94, 5.84, 15.57], [-1.47, 1.45, 15.57], [-2.94, 2.91, 15.57], [-1.47, 4.38, 15.57], [-1.47, 1.45, 17.64], [-2.94, 2.92, 17.64], [-1.47, 4.38, 17.64], [-2.94, 5.85, 17.64], [-2.94, 2.92, 19.77], [-1.47, 4.38, 19.71], [-2.94, 5.85, 19.77], [-1.47, 1.45, 19.71], [-1.48, 4.38, 21.89], [-2.93, 5.85, 21.82], [-1.48, 1.45, 21.89], [-2.93, 2.92, 21.82], [-2.93, 5.85, 24.07], [-1.49, 1.45, 23.94], [-2.93, 2.92, 24.07], [-1.49, 4.38, 23.94], [-0.0, 5.84, 7.18], [-7.34, 1.44, 7.17], [-0.0, 2.91, 7.19], [-7.34, 4.37, 7.17], [-7.34, 1.44, 9.28], [-0.0, 2.91, 9.3], [-7.34, 4.37, 9.28], [-0.0, 5.84, 9.3], [-0.0, 2.91, 11.39], [-7.34, 4.37, 11.4], [-0.0, 5.84, 11.39], [-7.34, 1.44, 11.4], [-7.34, 4.37, 13.5], [-8.81, 5.84, 13.5], [-7.34, 1.44, 13.5], [-8.81, 2.91, 13.5], [-8.81, 5.84, 15.57], [-7.34, 1.45, 15.57], [-8.81, 2.91, 15.57], [-7.34, 4.38, 15.57], [-7.34, 1.45, 17.64], [-8.81, 2.92, 17.64], [-7.34, 4.38, 17.64], [-8.81, 5.85, 17.64], [-0.0, 2.92, 19.78], [-7.34, 4.38, 19.72], [-0.0, 5.85, 19.78], [-7.34, 1.45, 19.72], [-7.34, 4.38, 21.88], [-0.01, 5.85, 21.82], [-7.34, 1.45, 21.88], [-0.01, 2.92, 21.82], [-8.8, 5.85, 23.99], [-7.34, 1.45, 23.89], [-8.8, 2.92, 23.99], [-7.34, 4.38, 23.89], [-7.31, 5.84, 37.63], [-1.41, 1.45, 37.29], [-4.41, 1.45, 37.26], [-2.9, 5.85, 37.34], [-0.07, 5.84, 36.4], [-5.77, 5.84, 36.38], [-2.93, 5.84, 34.98], [-5.87, 1.45, 34.79], [-8.8, 1.45, 34.8], [-7.34, 5.85, 34.23], [-4.6, 5.84, 33.83], [-1.26, 5.84, 33.84], [-7.34, 5.85, 32.24], [-1.46, 1.45, 32.22], [-4.4, 1.45, 32.22], [-2.93, 5.85, 31.66], [-0.24, 5.83, 31.18], [-5.62, 5.86, 31.18], [-2.93, 5.85, 29.61], [-5.85, 1.46, 29.6], [-0.01, 1.44, 29.6], [-7.34, 5.85, 29.05], [-4.63, 5.85, 28.55], [-1.23, 5.84, 28.55], [-7.34, 5.85, 27.02], [-1.43, 1.45, 26.91], [-4.43, 1.45, 26.91], [-2.93, 5.85, 26.34], [-0.22, 5.85, 26.1], [-5.65, 5.85, 26.1], [-7.31, 2.91, 37.63], [-1.41, 4.38, 37.29], [-4.41, 4.38, 37.26], [-2.9, 2.92, 37.34], [-0.07, 2.91, 36.4], [-5.77, 2.91, 36.38], [-2.93, 2.91, 34.98], [-5.87, 4.38, 34.79], [-8.8, 4.38, 34.8], [-7.34, 2.91, 34.23], [-4.6, 2.91, 33.83], [-1.26, 2.91, 33.84], [-7.34, 2.92, 32.24], [-1.46, 4.38, 32.22], [-4.4, 4.38, 32.22], [-2.93, 2.92, 31.66], [-0.24, 2.9, 31.18], [-5.62, 2.93, 31.18], [-2.93, 2.92, 29.61], [-5.85, 4.39, 29.6], [-0.01, 4.38, 29.6], [-7.34, 2.92, 29.05], [-4.63, 2.92, 28.55], [-1.23, 2.91, 28.55], [-7.34, 2.92, 27.02], [-1.43, 4.38, 26.91], [-4.43, 4.38, 26.91], [-2.93, 2.92, 26.34], [-0.22, 2.91, 26.1], [-5.65, 2.92, 26.1]], "relaxed_positions_A": [[-5.88, 5.84, 7.18], [-4.41, 1.44, 7.17], [-5.88, 2.91, 7.19], [-4.41, 4.37, 7.17], [-4.41, 1.44, 9.28], [-5.88, 2.91, 9.3], [-4.41, 4.37, 9.28], [-5.87, 5.84, 9.3], [-5.87, 2.91, 11.39], [-4.41, 4.37, 11.4], [-5.87, 5.84, 11.39], [-4.41, 1.44, 11.4], [-4.4, 4.37, 13.5], [-5.87, 5.84, 13.5], [-4.4, 1.44, 13.5], [-5.87, 2.91, 13.5], [-5.87, 5.84, 15.57], [-4.4, 1.45, 15.57], [-5.87, 2.91, 15.57], [-4.4, 4.38, 15.57], [-4.4, 1.45, 17.64], [-5.87, 2.92, 17.64], [-4.4, 4.38, 17.64], [-5.87, 5.85, 17.64], [-5.87, 2.92, 19.73], [-4.4, 4.38, 19.74], [-5.87, 5.85, 19.73], [-4.4, 1.45, 19.74], [-4.39, 4.39, 21.85], [-5.86, 5.85, 21.82], [-4.39, 1.46, 21.85], [-5.86, 2.92, 21.82], [-5.89, 5.85, 23.89], [-4.38, 1.46, 23.95], [-5.89, 2.92, 23.89], [-4.38, 4.39, 23.95], [-2.94, 5.84, 7.18], [-1.47, 1.44, 7.17], [-2.94, 2.91, 7.19], [-1.47, 4.37, 7.17], [-1.47, 1.44, 9.28], [-2.94, 2.91, 9.3], [-1.47, 4.37, 9.28], [-2.94, 5.84, 9.3], [-2.94, 2.91, 11.39], [-1.47, 4.37, 11.4], [-2.94, 5.84, 11.39], [-1.47, 1.44, 11.4], [-1.47, 4.37, 13.5], [-2.94, 5.84, 13.5], [-1.47, 1.44, 13.5], [-2.94, 2.91, 13.5], [-2.94, 5.84, 15.57], [-1.47, 1.45, 15.57], [-2.94, 2.91, 15.57], [-1.47, 4.38, 15.57], [-1.47, 1.45, 17.64], [-2.94, 2.92, 17.64], [-1.47, 4.38, 17.64], [-2.94, 5.85, 17.64], [-2.94, 2.92, 19.75], [-1.47, 4.38, 19.74], [-2.94, 5.85, 19.75], [-1.47, 1.45, 19.74], [-1.48, 4.39, 21.85], [-2.93, 5.85, 21.85], [-1.48, 1.46, 21.85], [-2.93, 2.92, 21.85], [-2.93, 5.85, 23.97], [-1.49, 1.46, 23.95], [-2.93, 2.92, 23.97], [-1.49, 4.39, 23.95], [-0.0, 5.84, 7.18], [-7.34, 1.44, 7.17], [-0.0, 2.91, 7.19], [-7.34, 4.37, 7.17], [-7.34, 1.44, 9.28], [-0.0, 2.91, 9.3], [-7.34, 4.37, 9.28], [-0.0, 5.84, 9.3], [-0.0, 2.91, 11.39], [-7.34, 4.37, 11.4], [-0.0, 5.84, 11.39], [-7.34, 1.44, 11.4], [-7.34, 4.37, 13.5], [-8.81, 5.84, 13.5], [-7.34, 1.44, 13.5], [-8.81, 2.91, 13.5], [-8.81, 5.84, 15.57], [-7.34, 1.45, 15.57], [-8.81, 2.91, 15.57], [-7.34, 4.38, 15.57], [-7.34, 1.45, 17.64], [-8.81, 2.92, 17.64], [-7.34, 4.38, 17.64], [-8.81, 5.85, 17.64], [-0.01, 2.92, 19.73], [-7.34, 4.38, 19.73], [-0.01, 5.85, 19.73], [-7.34, 1.45, 19.73], [-7.34, 4.39, 21.79], [-0.01, 5.85, 21.82], [-7.34, 1.46, 21.79], [-0.01, 2.92, 21.82], [-8.79, 5.85, 23.89], [-7.34, 1.46, 23.78], [-8.79, 2.92, 23.89], [-7.34, 4.39, 23.78], [-7.31, 5.85, 37.35], [-1.41, 1.45, 37.0], [-4.41, 1.45, 36.98], [-2.9, 5.85, 37.06], [-0.07, 5.85, 36.12], [-5.77, 5.85, 36.1], [-2.94, 5.84, 34.7], [-5.87, 1.45, 34.51], [-8.8, 1.45, 34.51], [-7.34, 5.85, 33.95], [-4.6, 5.85, 33.55], [-1.26, 5.85, 33.55], [-7.34, 5.85, 31.96], [-1.46, 1.45, 31.93], [-4.41, 1.45, 31.93], [-2.93, 5.85, 31.38], [-0.24, 5.84, 30.89], [-5.62, 5.87, 30.89], [-2.93, 5.85, 29.32], [-5.84, 1.46, 29.32], [-0.02, 1.45, 29.32], [-7.34, 5.85, 28.82], [-4.64, 5.85, 28.26], [-1.22, 5.85, 28.26], [-7.34, 5.85, 26.81], [-1.43, 1.45, 26.58], [-4.44, 1.46, 26.58], [-2.93, 5.85, 26.07], [-0.19, 5.85, 25.82], [-5.68, 5.85, 25.83], [-7.31, 2.91, 37.35], [-1.41, 4.38, 37.0], [-4.41, 4.38, 36.98], [-2.9, 2.92, 37.06], [-0.07, 2.92, 36.12], [-5.77, 2.92, 36.1], [-2.94, 2.91, 34.7], [-5.87, 4.38, 34.51], [-8.8, 4.38, 34.51], [-7.34, 2.92, 33.95], [-4.6, 2.92, 33.55], [-1.26, 2.92, 33.55], [-7.34, 2.92, 31.96], [-1.46, 4.38, 31.93], [-4.41, 4.39, 31.93], [-2.93, 2.92, 31.38], [-0.24, 2.9, 30.89], [-5.62, 2.93, 30.89], [-2.93, 2.92, 29.32], [-5.84, 4.39, 29.32], [-0.02, 4.38, 29.32], [-7.34, 2.92, 28.82], [-4.64, 2.92, 28.26], [-1.22, 2.92, 28.26], [-7.34, 2.92, 26.81], [-1.43, 4.38, 26.58], [-4.44, 4.39, 26.58], [-2.93, 2.92, 26.07], [-0.19, 2.92, 25.82], [-5.68, 2.92, 25.83]], "largest_force_eV_per_A": 0.055}, "notes_on_the_results": {"warnings": ["Alone, the slab of TaN has rearranged, moving an atom of Ta by 1.5 Å. Its bare levels are that slab's, and the work is measured against it.", "The joined cell is the search's own, and wasn't started again from the lower bare film, so it may not be the lowest. A lower one would have a higher work, and could have another line-up and dipole.", "The comparison with measurements had each search's own bare slabs and joined cell, so it doesn't test a work that is found this way."], "why_null": "Values of work_of_separation_J_per_m2 that aren't known to be sound are left out."}, "run_times": ["structure search with the learned potential PET-MAD and D3 (168 atoms): 310 s on 16 vCPUs (AMD EPYC).", "r²SCAN+rVV10 potentials and edges of a bulk crystal in our DFT code (4 atoms): 7 s on 16 vCPUs (AMD EPYC).", "HSE06 band edges of a bulk crystal in our DFT code (4 atoms): 9 s on 16 vCPUs (AMD EPYC).", "r²SCAN+rVV10 relaxation of a slab in our DFT code, 4 runs (60 to 168 atoms): 128 to 3,871 s each on 16 vCPUs (Intel Xeon).", "r²SCAN+rVV10 single point of a slab in our DFT code (168 atoms): 739 s on 60 vCPUs (Intel Xeon).", "r²SCAN+rVV10 single point of a slab in our DFT code, 2 runs (60 to 108 atoms): 57 to 326 s each on 16 vCPUs (Intel Xeon).", "r²SCAN+rVV10 relaxation of the film that starts from the table's slab in our DFT code (60 atoms): 211 s on 16 vCPUs (Intel Xeon).", "r²SCAN+rVV10 single point of the film that starts from the table's slab in our DFT code (60 atoms): 38 s on 16 vCPUs (Intel Xeon).", "HSE06 band edges of NiO, at listed points and over the zone, in our DFT code (4 atoms): 10 s on 16 vCPUs (AMD EPYC)."]}